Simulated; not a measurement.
{"formula": "Na2HfGe2O7", "space_group": "P-1", "property": "orbital make-up of the electronic states", "method": {"name": "r²SCAN, with Löwdin's projections of the states", "program": "our DFT code", "known_error": "In our tests on 61 crystals, our DFT code and VASP agreed within 0.05 eV on a centre and 1 point on a share nine times in ten, but another choice of orbitals often changes a share by 10 to 60% of itself, and typically moves a centre by 0.1 eV, or by 0.3 for an early metal's d and 0.7 for a metal's p."}, "notes": ["Our DFT code projects the states on free atoms' orbitals, made orthogonal by Löwdin's method, and our own script averages over energy, so counts and shares are approximate.", "A shell's centre is the mean energy of the middle 80% of its filled states, over all its element's atoms, and its marks are the means around their 10% and 90% points. Its count includes its share of the bonds, so a formally empty shell has one too.", "What a shell has below the lowest energy that is counted, as in the 2s bands of N, O and F, is left out, so its count can be short.", "Energies are from the valence-band top, and states are counted down to −12 eV, or −17 for Ge 4s. A shell may have gaps between its marks, so its centre is a mean and needn't be a level. Weight in a distant band can pull a mark far out, and the centre too.", "The shares of the highest filled and the lowest empty state are means over any states that are degenerate with them. Those within 0.3 eV can differ, since a flatter band nearby can outweigh that state.", "These states are calculated without spin–orbit coupling, which would split Hf 5d.", "The remaining notes are on the crystal's structure and ground state.", "The gap in r²SCAN is typically 20 to 30% too narrow, by our tests."], "caution": "Some of these results are doubtful; see the notes after them.", "structure": {"cell": {"a": 5.617, "b": 6.638, "c": 9.124, "alpha": 70.24, "beta": 89.11, "gamma": 87.36}, "sites": [["Na", "2i", 0.2269, 0.4085, 0.1193], ["Na", "2i", 0.2697, 0.157, 0.5048], ["Hf", "2i", 0.2673, 0.8014, 0.2773], ["Ge", "2i", 0.1988, 0.5521, 0.6644], ["Ge", "2i", 0.2752, 0.8553, 0.8563], ["O", "2i", 0.0459, 0.0206, 0.7521], ["O", "2i", 0.1022, 0.506, 0.3406], ["O", "2i", 0.2165, 0.5935, 0.8494], ["O", "2i", 0.2519, 0.7903, 0.5133], ["O", "2i", 0.2784, 0.7982, 0.0553], ["O", "2i", 0.4041, 0.3496, 0.6697], ["O", "2i", 0.4453, 0.0884, 0.2303]], "relaxed_in": "r²SCAN", "starting_structure": "a guess, made by putting other elements into another crystal's structure, and relaxing or resizing it with learned potentials"}, "values": {"filled_shells": {"Hf 5d": {"electrons_per_atom": 1.7, "centre_eV": -2.88, "lower_mark_eV": -5.2, "upper_mark_eV": -1.2}, "Ge 4s": {"electrons_per_atom": 0.5, "centre_eV": -6.75, "lower_mark_eV": -7.4, "upper_mark_eV": -5.5}, "Ge 4p": {"electrons_per_atom": 1.0, "centre_eV": -3.72, "lower_mark_eV": -4.8, "upper_mark_eV": -1.9}, "O 2p": {"electrons_per_atom": 5.1, "centre_eV": -1.94, "lower_mark_eV": -4.9, "upper_mark_eV": -0.4}}, "shares_within_0.3_eV_of_the_valence_band_top_percent": {"O 2p": 97, "Hf 5d": 1, "the rest": 2}, "shares_within_0.3_eV_of_the_conduction_band_bottom_percent": {"Ge 4s": 14, "O 2p": 10, "Ge 4p": 1, "Hf 5d": 1, "the rest": 74}, "shares_of_the_highest_filled_state_percent": {"O 2p": 98, "Ge 4p": 1, "the rest": 1}, "shares_of_the_lowest_empty_state_percent": {"Ge 4s": 14, "O 2p": 7, "Ge 4p": 1, "the rest": 78}}, "ground_state": {"method": "r²SCAN", "program": "our DFT code", "energy_above_hull_meV_per_atom": 0, "magnetic_order": "none"}, "notes_on_the_results": {"notes": ["The rest of the states lies in shells that aren't named, such as most elements' outer s, or in no orbital, as between the atoms. At the conduction-band bottom it is so large that the named shells are a poor description. Most metals' empty p shells aren't projected on, so their neighbours' counts and shares take in part of that weight."]}, "run_times": {"this_property": ["Our DFT code, r²SCAN single point with density of states (24 atoms, 60 k-points, 630-point k-mesh for the density of states): 1.9 min on 16 vCPUs (Intel Xeon)."]}}